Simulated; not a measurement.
{"series": "Reactions of RuCl2(CO)3 in the gas: abstraction at Ru–Cl", "what_changes": "the other molecule", "about": "These values are gathered from the members' own records, and the series may have further members that aren't given here. A pair of members is compared in the methods that have both. The methods disagree on it if two put it in opposite orders, each by more than any stated margin, and it's otherwise too close to tell if one is within that margin. Signs are counted likewise. A percentage is null where the mean size is within the margin. Agreement between methods doesn't show that they're right.", "quantities": [{"quantity": "the reaction's enthalpy at 298 K, in kJ/mol", "methods_and_checks": ["Single points in def2-TZVPD in PySCF, on ωB97X-D3(BJ) structures (or in a few cases ωB97X-V's) that the learned potential OrbMol-v2 proposed, with harmonic thermal terms. Each is one reaction of free molecules in the gas, which was listed by rule, and the pair may react faster in another way. Against measurements on small molecules, ωB97M-V missed three of our five marks. Its reaction enthalpies are off by 7 kJ/mol on average (8%) in 27 cases with no transition metal, which passed, and by 20 (24%) in 14 with one, which missed. Its 16 rates of abstraction are off threefold on average, which passed. Its 12 other rates are off twentyfold, and their changes between like cases by 106%, which missed. The worst are its only two of transition metals: Ti(NMe2)4 with NH3 is ten million times too slow, for no known reason, and Fe(CO)4 with H2, which changes spin, 20,000 times too fast. Its 20 activation energies are off by 7 kJ/mol (42%), which missed. In that order CCSD(T), which lacks that Ti case, is off by 6%, 16%, elevenfold, eightfold and 21%. Four more cases have no calculated rate. Nearly all the rates are of silanes and germanes, and none is of Mo, W, Ru, Rh or Ir, nor of an exchange between centres, a silylation, an addition to an oxo or a transfer of O."], "members": [{"member": "RuCl2(CO)3 + CH3 → RuCl(CO)3 + CH3Cl", "ωB97M-V": -70.6, "PW6B95-D3(BJ)": -65.9, "PBE0-D3(BJ)": -56.8, "r²SCAN-D4": -21.6}, {"member": "RuCl2(CO)3 + H → RuCl(CO)3 + HCl", "note": "Its own record has doubts.", "ωB97M-V": -146.9, "PW6B95-D3(BJ)": -139.9, "PBE0-D3(BJ)": -128.9, "r²SCAN-D4": -112.7}, {"member": "RuCl2(CO)3 + SiCl3 → RuCl(CO)3 + SiCl4", "note": "Its own record has doubts.", "ωB97M-V": -179.9, "PW6B95-D3(BJ)": -161.2, "PBE0-D3(BJ)": -152.4, "r²SCAN-D4": -129.8}, {"member": "RuCl2(CO)3 + SiH3 → RuCl(CO)3 + SiH3Cl", "ωB97M-V": -177.3, "PW6B95-D3(BJ)": -165.8, "PBE0-D3(BJ)": -153.0, "r²SCAN-D4": -130.0}], "agreement": {"margin": 4.0, "all methods": {"on_each_member's_sign": {"agree": 4, "disagree": 0}, "on_each_pair's_order": {"agree": 5, "disagree": 0, "too_close_to_tell": 1}}, "PW6B95-D3(BJ) against ωB97M-V": {"on_each_member's_sign": {"agree": 4, "disagree": 0}, "on_each_pair's_order": {"agree": 5, "disagree": 0, "too_close_to_tell": 1}, "mean_difference": 10.5, "mean_absolute_difference_as_percent_of_the_mean_size": 7.3, "mean_absolute_difference_in_changes_between_members_as_percent_of_their_mean_size": 13.0}, "PBE0-D3(BJ) against ωB97M-V": {"on_each_member's_sign": {"agree": 4, "disagree": 0}, "on_each_pair's_order": {"agree": 5, "disagree": 0, "too_close_to_tell": 1}, "mean_difference": 20.9, "mean_absolute_difference_as_percent_of_the_mean_size": 14.5, "mean_absolute_difference_in_changes_between_members_as_percent_of_their_mean_size": 13.2}, "r²SCAN-D4 against ωB97M-V": {"on_each_member's_sign": {"agree": 4, "disagree": 0}, "on_each_pair's_order": {"agree": 5, "disagree": 0, "too_close_to_tell": 1}, "mean_difference": 45.1, "mean_absolute_difference_as_percent_of_the_mean_size": 31.4, "mean_absolute_difference_in_changes_between_members_as_percent_of_their_mean_size": 13.8}}}, {"quantity": "the enthalpy of the fastest path's highest saddle over the free reactants at 298 K, in kJ/mol", "methods_and_checks": ["Single points in def2-TZVPD in PySCF, on ωB97X-D3(BJ) structures (or in a few cases ωB97X-V's) that the learned potential OrbMol-v2 proposed, with harmonic thermal terms. Each is one reaction of free molecules in the gas, which was listed by rule, and the pair may react faster in another way. Against measurements on small molecules, ωB97M-V missed three of our five marks. Its reaction enthalpies are off by 7 kJ/mol on average (8%) in 27 cases with no transition metal, which passed, and by 20 (24%) in 14 with one, which missed. Its 16 rates of abstraction are off threefold on average, which passed. Its 12 other rates are off twentyfold, and their changes between like cases by 106%, which missed. The worst are its only two of transition metals: Ti(NMe2)4 with NH3 is ten million times too slow, for no known reason, and Fe(CO)4 with H2, which changes spin, 20,000 times too fast. Its 20 activation energies are off by 7 kJ/mol (42%), which missed. In that order CCSD(T), which lacks that Ti case, is off by 6%, 16%, elevenfold, eightfold and 21%. Four more cases have no calculated rate. Nearly all the rates are of silanes and germanes, and none is of Mo, W, Ru, Rh or Ir, nor of an exchange between centres, a silylation, an addition to an oxo or a transfer of O."], "members": [{"member": "RuCl2(CO)3 + CH3 → RuCl(CO)3 + CH3Cl", "ωB97M-V": 11.8, "PW6B95-D3(BJ)": 9.1, "PBE0-D3(BJ)": 14.0, "r²SCAN-D4": 18.3}, {"member": "RuCl2(CO)3 + H → RuCl(CO)3 + HCl", "note": "Its own record has doubts.", "ωB97M-V": -102.5, "PW6B95-D3(BJ)": -94.8, "PBE0-D3(BJ)": -93.0, "r²SCAN-D4": -96.5}], "agreement": {"margin": 4.0, "all methods": {"on_each_member's_sign": {"agree": 2, "disagree": 0}, "on_each_pair's_order": {"agree": 1, "disagree": 0}}, "PW6B95-D3(BJ) against ωB97M-V": {"on_each_member's_sign": {"agree": 2, "disagree": 0}, "on_each_pair's_order": {"agree": 1, "disagree": 0}, "mean_difference": 2.5, "mean_absolute_difference_as_percent_of_the_mean_size": 9.1, "mean_absolute_difference_in_changes_between_members_as_percent_of_their_mean_size": 9.1}, "PBE0-D3(BJ) against ωB97M-V": {"on_each_member's_sign": {"agree": 2, "disagree": 0}, "on_each_pair's_order": {"agree": 1, "disagree": 0}, "mean_difference": 5.85, "mean_absolute_difference_as_percent_of_the_mean_size": 10.2, "mean_absolute_difference_in_changes_between_members_as_percent_of_their_mean_size": 6.4}, "r²SCAN-D4 against ωB97M-V": {"on_each_member's_sign": {"agree": 2, "disagree": 0}, "on_each_pair's_order": {"agree": 1, "disagree": 0}, "mean_difference": 6.25, "mean_absolute_difference_as_percent_of_the_mean_size": 10.9, "mean_absolute_difference_in_changes_between_members_as_percent_of_their_mean_size": 0.4}}}]}